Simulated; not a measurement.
{"material": "R-3m YOF(0001) on Pbam Ca₂SnO₄(010)", "family": "junctions of semiconductors and insulators", "design": {"substrate": "Ca2SnO4", "film": "YOF", "fit": 1}, "method": "One abrupt interface between two stoichiometric slabs in vacuum, at 0 K, with the film strained to the substrate. Indices are on the axes of each space group's standard setting. Each crystal was relaxed beforehand in r²SCAN+rVV10 in VASP. The learned potential PET-MAD ranked its faces and endings, and with D3 chose the arrangement, and but for magnetic metals and some other magnets set the film's thinning and inner displacements and each slab's far face, which DFT holds as they are. r²SCAN+rVV10 in our DFT code (PAW, 480 eV, dipole correction) relaxed up to 6 Å on each side of the interface, and the same atoms of each slab alone, for up to three pairs of endings. The values are those of the pair with the highest work of separation less the cost of its two cuts, which is the potential's less what the bare slabs gain in DFT. Band edges are those of the unstrained bulk crystals in HSE06, plus any spin–orbit shift from r²SCAN in VASP, lined up by the atoms' potentials in each slab's middle, and followed to the interface along any field there.", "check_against_measurements": {"summary": "The valence offsets were compared with published measurements on 103 pairs, whatever face was measured, and the conduction offsets on 40, many of them derived from measured gaps. They were 0.91 and 0.93 eV off (root mean square). Half of the valence offsets were within 0.38 eV, but 19 missed by over 1 eV, and the worst by 3.9 eV. Sorted afterwards, those with a face that is said to be made neutral by a partly filled plane, or with a warning of a field, did no better than predicting no change, and those with a gap of over 6 eV were about 1.2 eV off. The work and the dipole are unchecked. About a fifth of the library was added after this comparison: most of its magnets, ordered alloys and semimetals, every crystal of over 24 atoms, and those with Pr, Nd or a noble gas.", "properties": {"valence offset": {"bar": "missed, with a mean error in a change of 0.92 eV, against a bar of 0.35 and 1.76 for predicting no change", "least_change_taken_as_resolved": "0.95 eV"}, "conduction offset": {"bar": "missed, with a mean error in a change of 0.70 eV, against a bar of 0.35 and 1.42 for predicting no change", "least_change_taken_as_resolved": "0.95 eV"}}}, "known_limit": "Our DFT code often warns that a k-mesh, which is shifted off Γ, lacks the crystal's symmetry. For 107 bulk crystals with that warning, the HSE06 gaps were within 0.1 eV of VASP's. Its effect on the slabs is untested.", "warnings": ["Nothing tests how far the two crystals would react in time, or whether this interface could be grown. Other faces, endings or oxygen contents can give very different values."], "caution": "Some of these results are doubtful; see the notes after them.", "substrate": {"formula": "Ca2SnO4", "space_group": "Pbam", "lattice_lengths_A": [5.748, 9.68, 3.268], "face": "(010)", "cells_in_the_ending": 1, "outer_planes_before_relaxing": "CaO, CaO at 1.3 Å, O at 2.6 Å", "on_the_relaxed_bare_face": "each element's outermost atom lies at a depth of 0.0 Å for O, 0.0 Å for Ca and 2.9 Å for Sn", "hse06_gap_eV": 4.47, "r2scan_rvv10_gap_without_spin_orbit_coupling_eV": 3.46, "spin_orbit_coupling_included": true, "bare_ionisation_energy_eV": 6.03, "bare_electron_affinity_eV": 1.55}, "film": {"formula": "YOF", "space_group": "R-3m", "lattice_lengths_A": [3.786, 3.786, 18.832], "face": "(0001)", "cells_in_the_ending": 1, "outer_planes_before_relaxing": "F, Y at 1.0 Å, O at 1.6 Å", "on_the_relaxed_bare_face": "each element's outermost atom lies at a depth of 0.0 Å for F, 1.1 Å for Y and 1.6 Å for O", "note": "The lattice lengths are the unstrained crystal's, and the bare levels the strained film's.", "hse06_gap_eV": 6.66, "r2scan_rvv10_gap_without_spin_orbit_coupling_eV": 5.47, "spin_orbit_coupling_included": true, "bare_ionisation_energy_eV": 7.52, "bare_electron_affinity_eV": 0.86}, "fit": "3 cells of YOF(0001) on 2 of Ca₂SnO₄(010), with [1-100] along [001], in 37.6 Å² and 110 atoms; the film is strained by +1.2% and −0.3% in the plane and −0.4% along its normal", "values": {"valence_offset_eV": -0.07, "conduction_offset_eV": 2.11, "work_of_separation_J_per_m2": 0.99, "shortest_distance_across_A": 2.24, "interface_dipole_eV": 1.41, "alignment": "between types I and II, as the two valence edges are nearly level"}, "standard_errors": {"work_of_separation_J_per_m2": 0.01, "valence_offset_eV": 0.07, "conduction_offset_eV": 0.07, "interface_dipole_eV": 1.01, "shortest_distance_across_A": 0.06}, "definitions": {"valence_offset_eV": "The film's valence edge less the substrate's.", "conduction_offset_eV": "The film's conduction edge less the substrate's.", "work_of_separation_J_per_m2": "The energy to part the interface into two relaxed slabs, with the film still strained.", "shortest_distance_across_A": "The shortest distance between an atom of the substrate and one of the film.", "interface_dipole_eV": "How far joining raises the film's levels against the substrate's, from where a common vacuum level puts them.", "standard_errors": "Rough allowances for tied endings, a field in a slab, charge in r²SCAN's bands or a semimetal's gap on the k-mesh. They aren't statistical, and leave out the method's own error."}, "search": ["the learned potential PET-MAD, with D3's dispersion, relaxed 30 placings of 3 pairs of endings, and has a work of separation of 1.09 J/m² for this one", "Ca₂SnO₄ ends, before relaxing and in one cell of its face, in CaO, CaO at 1.3 Å, O at 2.6 Å", "YOF ends, before relaxing and in one cell of its face, in F, Y at 1.0 Å, O at 1.6 Å"], "other_endings": ["in the same DFT with Ca₂SnO₄ ending in O, Sn at 0.5 Å, O at 1.0 Å, CaO at 2.3 Å, which ranks 0.03 J/m² behind: valence offset −0.21 eV, conduction offset +1.97 eV, dipole −0.60 eV and work of separation 0.96 J/m², with a bare ionisation energy of 7.91 eV for Ca₂SnO₄ and F–Sn nearest across (its joined cell's furthest atom, of F, moved 0.48 Å)", "in the same DFT with Ca₂SnO₄ ending in CaO, O at 1.4 Å, Sn at 1.9 Å, O at 2.3 Å, which ranks 0.24 J/m² behind: valence offset −0.54 eV, conduction offset +1.64 eV, dipole +0.97 eV and work of separation 0.75 J/m², with a bare ionisation energy of 6.00 eV for Ca₂SnO₄ and F–Ca nearest across (its joined cell's furthest atom, of F, moved 0.39 Å)", "another pair of endings ties with the first, in this ranking or in the potential's alone, so its values could have come first"], "bonding": "shortest distance across 2.24 Å (F–Ca, the film's atom first); contacts within 1.17 times their covalent radii and 0.7 Å of both atoms' shortest: F–Ca 10.6 per nm² at 2.24–2.33 Å, Y–O 5.3 per nm² at 2.45–2.52 Å", "structure": {"cell_A": [[-6.536, 0.0, 0.0], [-3.268, -5.748, 0.0], [0.0, 0.0, 50.4]], "symbols": "O Sn O Ca O O Ca O Sn O Ca O O Ca O Sn O Ca O O Ca O Sn O Ca O O Ca O Sn O Ca O O Ca O Sn O Ca O O Ca O Sn O Ca O O Ca O Sn O Ca O O Ca F Y O O Y F F Y O O Y F F Y O O Y F F Y O O Y F F Y O O Y F F Y O O Y F F Y O O Y F F Y O O Y F F Y O O Y F", "substrate_atoms": 56, "positions_from_the_learned_potential_A": [[-6.54, -4.66, 6.64], [-1.63, -0.04, 7.25], [-6.54, -1.33, 7.62], [-6.54, -3.28, 8.82], [-4.9, -4.95, 9.08], [-4.9, -2.09, 10.09], [-6.54, -0.41, 10.28], [-6.54, -4.18, 11.52], [-4.9, -2.87, 11.96], [-6.54, -1.57, 12.44], [-6.54, -5.35, 13.72], [-4.9, -3.66, 13.83], [-4.9, -0.79, 14.93], [-6.54, -2.47, 15.04], [-6.54, -4.44, 16.33], [-1.63, 0.0, 16.8], [-6.54, -1.31, 17.28], [-6.54, -3.28, 18.56], [-4.9, -4.96, 18.67], [-4.91, -2.07, 19.76], [-6.54, -0.39, 19.91], [-6.54, -4.16, 21.12], [-4.9, -2.89, 21.6], [-6.54, -1.55, 22.12], [-6.52, -5.34, 23.49], [-4.92, -3.67, 23.45], [-4.95, -0.94, 24.95], [-6.6, -2.28, 24.43], [-3.27, -4.66, 6.64], [-4.9, -0.04, 7.25], [-3.27, -1.33, 7.62], [-3.27, -3.28, 8.82], [-8.17, -4.95, 9.08], [-1.64, -2.09, 10.09], [-3.27, -0.41, 10.28], [-3.27, -4.18, 11.52], [-8.17, -2.87, 11.96], [-3.27, -1.57, 12.44], [-3.27, -5.35, 13.72], [-8.17, -3.66, 13.83], [-1.63, -0.79, 14.93], [-3.27, -2.47, 15.04], [-3.27, -4.44, 16.33], [-4.9, 0.0, 16.8], [-3.27, -1.31, 17.28], [-3.27, -3.28, 18.56], [-8.17, -4.96, 18.67], [-1.63, -2.07, 19.75], [-3.27, -0.4, 19.89], [-3.26, -4.15, 21.12], [-8.17, -2.89, 21.59], [-3.27, -1.56, 22.13], [-3.24, -5.3, 23.64], [-8.14, -3.68, 23.46], [-1.66, -0.61, 24.77], [-3.28, -2.33, 24.48], [-8.3, -3.63, 43.76], [-2.87, -1.72, 42.71], [-3.95, -3.64, 42.14], [-2.88, -1.72, 40.46], [-7.23, -5.55, 39.9], [-8.32, -3.64, 38.85], [-7.24, -1.72, 37.49], [-8.33, -3.64, 36.45], [-2.87, -1.72, 35.9], [-8.33, -3.64, 34.18], [-2.88, -1.72, 33.63], [-3.96, -3.64, 32.59], [-2.89, -1.73, 31.23], [-7.22, -5.57, 30.18], [-8.32, -3.6, 29.63], [-7.16, -1.64, 27.8], [-8.33, -3.63, 27.47], [-2.89, -1.85, 26.64], [-5.03, -1.72, 43.76], [-9.4, -5.55, 42.71], [-7.21, -1.72, 42.14], [-9.41, -5.55, 40.46], [-3.96, -3.64, 39.9], [-5.05, -1.72, 38.85], [-7.24, -5.55, 37.49], [-5.06, -1.72, 36.45], [-9.41, -5.55, 35.9], [-5.06, -1.72, 34.18], [-9.41, -5.55, 33.63], [-7.23, -1.72, 32.59], [-9.44, -5.54, 31.2], [-4.03, -3.68, 30.18], [-5.05, -1.71, 29.64], [-7.3, -5.54, 27.87], [-5.0, -1.73, 27.38], [-3.09, -4.32, 25.7], [-5.03, -5.55, 43.76], [-6.14, -3.64, 42.71], [-7.21, -5.55, 42.14], [-6.14, -3.64, 40.46], [-7.23, -1.72, 39.9], [-5.05, -5.55, 38.85], [-3.97, -3.64, 37.49], [-5.06, -5.55, 36.45], [-6.14, -3.64, 35.9], [-5.06, -5.55, 34.18], [-6.14, -3.64, 33.63], [-7.23, -5.55, 32.59], [-6.16, -3.65, 31.2], [-7.25, -1.68, 30.17], [-5.1, -5.61, 29.59], [-4.07, -3.73, 27.97], [-5.09, -5.57, 27.12], [-6.26, -3.67, 26.16]], "relaxed_positions_A": [[-6.54, -4.66, 6.64], [-1.63, -0.04, 7.25], [-6.54, -1.33, 7.62], [-6.54, -3.28, 8.82], [-4.9, -4.95, 9.08], [-4.9, -2.09, 10.09], [-6.54, -0.41, 10.28], [-6.54, -4.18, 11.52], [-4.9, -2.87, 11.96], [-6.54, -1.57, 12.44], [-6.54, -5.35, 13.72], [-4.9, -3.66, 13.83], [-4.9, -0.79, 14.93], [-6.54, -2.47, 15.04], [-6.54, -4.44, 16.33], [-1.63, 0.0, 16.8], [-6.54, -1.31, 17.28], [-6.54, -3.28, 18.56], [-4.9, -4.96, 18.67], [-4.9, -2.07, 19.77], [-6.54, -0.39, 19.91], [-6.54, -4.17, 21.12], [-4.9, -2.9, 21.6], [-6.54, -1.56, 22.14], [-6.52, -5.36, 23.5], [-4.92, -3.68, 23.46], [-4.95, -0.97, 24.99], [-6.6, -2.31, 24.44], [-3.27, -4.66, 6.64], [-4.9, -0.04, 7.25], [-3.27, -1.33, 7.62], [-3.27, -3.28, 8.82], [-8.17, -4.95, 9.08], [-1.64, -2.09, 10.09], [-3.27, -0.41, 10.28], [-3.27, -4.18, 11.52], [-8.17, -2.87, 11.96], [-3.27, -1.57, 12.44], [-3.27, -5.35, 13.72], [-8.17, -3.66, 13.83], [-1.63, -0.79, 14.93], [-3.27, -2.47, 15.04], [-3.27, -4.44, 16.33], [-4.9, 0.0, 16.8], [-3.27, -1.31, 17.28], [-3.27, -3.28, 18.56], [-8.17, -4.96, 18.67], [-1.63, -2.07, 19.76], [-3.27, -0.4, 19.88], [-3.26, -4.15, 21.12], [-8.17, -2.9, 21.59], [-3.27, -1.57, 22.15], [-3.25, -5.32, 23.65], [-8.15, -3.69, 23.46], [-1.66, -0.62, 24.79], [-3.28, -2.35, 24.49], [-8.3, -3.65, 43.73], [-2.87, -1.74, 42.68], [-3.95, -3.66, 42.11], [-2.88, -1.74, 40.43], [-7.23, -5.57, 39.87], [-8.32, -3.66, 38.82], [-7.24, -1.74, 37.46], [-8.33, -3.66, 36.42], [-2.88, -1.74, 35.87], [-8.33, -3.66, 34.16], [-2.88, -1.74, 33.61], [-3.97, -3.66, 32.57], [-2.89, -1.75, 31.23], [-7.23, -5.59, 30.18], [-8.33, -3.62, 29.64], [-7.16, -1.67, 27.8], [-8.34, -3.65, 27.47], [-2.89, -1.87, 26.66], [-5.03, -1.74, 43.73], [-9.41, -5.57, 42.68], [-7.22, -1.74, 42.11], [-9.41, -5.57, 40.43], [-3.96, -3.66, 39.87], [-5.06, -1.74, 38.82], [-7.24, -5.57, 37.46], [-5.06, -1.74, 36.42], [-9.41, -5.57, 35.87], [-5.06, -1.74, 34.16], [-9.41, -5.57, 33.61], [-7.23, -1.74, 32.57], [-9.44, -5.57, 31.2], [-4.03, -3.7, 30.18], [-5.05, -1.74, 29.64], [-7.3, -5.55, 27.88], [-5.01, -1.75, 27.38], [-3.07, -4.33, 25.7], [-5.03, -5.57, 43.73], [-6.14, -3.66, 42.68], [-7.22, -5.57, 42.11], [-6.15, -3.66, 40.43], [-7.23, -1.74, 39.87], [-5.06, -5.57, 38.82], [-3.98, -3.66, 37.46], [-5.06, -5.57, 36.42], [-6.14, -3.66, 35.87], [-5.06, -5.57, 34.16], [-6.15, -3.66, 33.61], [-7.23, -5.57, 32.57], [-6.16, -3.67, 31.21], [-7.25, -1.7, 30.16], [-5.1, -5.63, 29.6], [-4.07, -3.75, 27.97], [-5.1, -5.59, 27.11], [-6.28, -3.7, 26.17]], "largest_force_eV_per_A": 0.013}, "notes_on_the_results": {"warnings": ["The joined cell has rearranged, moving an atom of F in YOF by 1.4 Å, and another search could end elsewhere."]}, "run_times": ["structure search with the learned potential PET-MAD and D3 (110 atoms): 289 s on 16 vCPUs (AMD EPYC).", "r²SCAN+rVV10 potentials and edges of a bulk crystal in our DFT code, 2 runs (6 to 14 atoms): 11 to 17 s each on 16 vCPUs (AMD EPYC, Intel Xeon).", "HSE06 band edges of a bulk crystal in our DFT code, 2 runs (6 to 14 atoms): 9 to 13 s each on 16 vCPUs (AMD EPYC).", "r²SCAN+rVV10 relaxation of a slab in our DFT code, 7 runs (54 to 110 atoms): 64 to 787 s each on 16 vCPUs (AMD EPYC, Intel Xeon).", "r²SCAN+rVV10 single point of a slab in our DFT code, 7 runs (54 to 110 atoms): 20 to 150 s each on 16 vCPUs (AMD EPYC, Intel Xeon)."]}